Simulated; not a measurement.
{"series": "In clusters on bare TaC(100)", "what_changes": "the number of atoms", "about": "These values are gathered from the members' own records, and the series may have further members that aren't given here. A pair of members is compared in the methods that have both. The methods disagree on it if two put it in opposite orders, each by more than any stated margin, and it's otherwise too close to tell if one is within that margin. Signs are counted likewise. A percentage is null where the mean size is within the margin. Agreement between methods doesn't show that they're right.", "quantities": [{"quantity": "binding of the last atom, against a lone adatom, in eV", "methods_and_checks": ["Slab DFT in our DFT code, on the lowest flat and heaped clusters that a search with learned potentials and DFT found. Each semilocal method relaxed those, and any hybrid's or VASP's values are single points. A positive binding is a gain. One that breaks or much stretches a bond of the slab counts as reacted, and is used only where no other was found, or where most clusters react. A cluster is heaped if an atom sits on top of others, or stands over 1.2 Å above one and clearly further from the slab, so an upright one counts. Any other is called flat, and can be tilted, puckered or even three-dimensional. Either may be a saddle. This method missed our own marks against measurements. In r²SCAN+rVV10, dimers' binding on metals had a median error of 47% (0.09 eV; always guessing the measured median gives 34%), too strong in 6 of 14, with the right sign in 10 of 11 changes over 0.1 eV. Lone atoms' binding, nearly all on metals, had a median error of 26% (0.53 eV; always guessing the measured median gives 15%), too strong in 21 of 26, with the right sign in 48 of 62 changes over 0.1 eV. Whether the flat cluster of six is the lower gave the observed wetting in 50 of 59 pairs, and wrongly said 'wets' in 9 and 'does not wet' in 0, while guessing that metals alone are wetted gets 50. No nitride, silica or passivated face was among these. The search can miss a form's lowest cluster, and the slab, its mesh or a sheet's cell can be too small. A search of twice the effort from another seed, on 25 random pairs whose surface mostly stays intact, ended over 0.1 eV lower for 8 of 129 structures and as much higher for 1 (by at most 1.2 eV, or 11% of that one's binding against free atoms). It found 6 forms that the first hadn't, and missed 3. With a denser mesh (and a metal one layer thicker) or a wider sheet, the binding per atom of 12 clusters of four against free atoms moved by at most 0.09 eV (2%). Heaped less flat moved by at most 0.11 eV (10% of its mean size), but for one case whose new search missed the lowest heap, by 2.0 eV."], "members": [{"member": "2 atoms", "r²SCAN+rVV10": 0.54, "RPBE": 0.48, "PBEsol": 0.52}, {"member": "3 atoms", "r²SCAN+rVV10": 0.34, "RPBE": 0.32, "PBEsol": 0.34}, {"member": "4 atoms", "r²SCAN+rVV10": 0.61, "RPBE": 0.54, "PBEsol": 0.62}, {"member": "5 atoms", "r²SCAN+rVV10": 0.22, "RPBE": 0.21, "PBEsol": 0.24}, {"member": "6 atoms", "note": "Its own record lists doubts.", "r²SCAN+rVV10": 0.35, "RPBE": 0.3, "PBEsol": 0.36}], "agreement": {"margin": 0.05, "all methods": {"on_each_member's_sign": {"agree": 5, "disagree": 0}, "on_each_pair's_order": {"agree": 9, "disagree": 0, "too_close_to_tell": 1}}, "RPBE against r²SCAN+rVV10": {"on_each_member's_sign": {"agree": 5, "disagree": 0}, "on_each_pair's_order": {"agree": 9, "disagree": 0, "too_close_to_tell": 1}, "mean_difference": -0.042, "mean_absolute_difference_as_percent_of_the_mean_size": 10.2, "mean_absolute_difference_in_changes_between_members_as_percent_of_their_mean_size": 16.3}, "PBEsol against r²SCAN+rVV10": {"on_each_member's_sign": {"agree": 5, "disagree": 0}, "on_each_pair's_order": {"agree": 9, "disagree": 0, "too_close_to_tell": 1}, "mean_difference": 0.004, "mean_absolute_difference_as_percent_of_the_mean_size": 2.9, "mean_absolute_difference_in_changes_between_members_as_percent_of_their_mean_size": 9.2}}}, {"quantity": "heaped less flat, for the whole cluster (positive if flat is lower), in eV", "methods_and_checks": ["Slab DFT in our DFT code, on the lowest flat and heaped clusters that a search with learned potentials and DFT found. Each semilocal method relaxed those, and any hybrid's or VASP's values are single points. A positive binding is a gain. One that breaks or much stretches a bond of the slab counts as reacted, and is used only where no other was found, or where most clusters react. A cluster is heaped if an atom sits on top of others, or stands over 1.2 Å above one and clearly further from the slab, so an upright one counts. Any other is called flat, and can be tilted, puckered or even three-dimensional. Either may be a saddle. This method missed our own marks against measurements. In r²SCAN+rVV10, dimers' binding on metals had a median error of 47% (0.09 eV; always guessing the measured median gives 34%), too strong in 6 of 14, with the right sign in 10 of 11 changes over 0.1 eV. Lone atoms' binding, nearly all on metals, had a median error of 26% (0.53 eV; always guessing the measured median gives 15%), too strong in 21 of 26, with the right sign in 48 of 62 changes over 0.1 eV. Whether the flat cluster of six is the lower gave the observed wetting in 50 of 59 pairs, and wrongly said 'wets' in 9 and 'does not wet' in 0, while guessing that metals alone are wetted gets 50. No nitride, silica or passivated face was among these. The search can miss a form's lowest cluster, and the slab, its mesh or a sheet's cell can be too small. A search of twice the effort from another seed, on 25 random pairs whose surface mostly stays intact, ended over 0.1 eV lower for 8 of 129 structures and as much higher for 1 (by at most 1.2 eV, or 11% of that one's binding against free atoms). It found 6 forms that the first hadn't, and missed 3. With a denser mesh (and a metal one layer thicker) or a wider sheet, the binding per atom of 12 clusters of four against free atoms moved by at most 0.09 eV (2%). Heaped less flat moved by at most 0.11 eV (10% of its mean size), but for one case whose new search missed the lowest heap, by 2.0 eV."], "members": [{"member": "4 atoms", "r²SCAN+rVV10": 1.23, "PBEsol": 1.16}, {"member": "5 atoms", "r²SCAN+rVV10": 0.33, "RPBE": 0.22, "PBEsol": 0.27}, {"member": "6 atoms", "note": "Its own record lists doubts.", "r²SCAN+rVV10": 0.36, "RPBE": 0.26, "PBEsol": 0.31}], "agreement": {"margin": 0.05, "all methods": {"on_each_member's_sign": {"agree": 3, "disagree": 0}, "on_each_pair's_order": {"agree": 2, "disagree": 0, "too_close_to_tell": 1}}, "PBEsol against r²SCAN+rVV10": {"on_each_member's_sign": {"agree": 3, "disagree": 0}, "on_each_pair's_order": {"agree": 2, "disagree": 0, "too_close_to_tell": 1}, "mean_difference": -0.06, "mean_absolute_difference_as_percent_of_the_mean_size": 9.4, "mean_absolute_difference_in_changes_between_members_as_percent_of_their_mean_size": 2.2}, "RPBE against r²SCAN+rVV10": {"on_each_member's_sign": {"agree": 2, "disagree": 0}, "on_each_pair's_order": {"agree": 0, "disagree": 0, "too_close_to_tell": 1}, "mean_difference": -0.105, "mean_absolute_difference_as_percent_of_the_mean_size": 30.4, "mean_absolute_difference_in_changes_between_members_as_percent_of_their_mean_size": null}}}]}